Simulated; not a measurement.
{"reaction": "IrH(PF3)3 + SiH2Cl2 → IrH(SiH2Cl)Cl(PF3)3", "what": "Oxidative addition in the gas: the metal inserts into the Si–Cl bond of SiH2Cl2.", "about": "One reaction of two uncharged molecules in the gas. The first is a precursor for atomic layer or chemical vapour deposition, a fragment of one or the product of its earlier exchanges, and the other a co-reactant, etchant, by-product or radical that it may meet. Such reactions run where doses overlap, and are only analogues of those on a surface. The reaction was listed by rule, so the same pair may react faster in another way, and its molecules may never have been made. Each is taken as a monomer, though some, such as BH3 and many of Al's, dimerise. Formulas show which atoms are joined, and no multiple bonds.", "method": {"program": "PySCF 2.15.1, in Gaussian basis sets with density fitting. Elements beyond Kr have scalar-relativistic core potentials, and lighter ones no relativity.", "search": "The learned potential OrbMol-v2 searched each molecule's shapes, conformers and spins. It sought the path from random guesses with the bonds half made, and by drawing the free molecules together, and followed each saddle down on both sides. Isomers of one complex are taken to interconvert freely.", "structures": "The lowest few forms of each molecule and the lowest path's saddles were relaxed in ωB97X-D3(BJ), in def2-TZVP with def2-SVP on C and H. So were that path's intermediates, and the reactants' complex and the deepest one where the potential binds them by over 34 kJ/mol, in one whole spin. That functional also gave the harmonic vibrations (by finite differences), the dipoles, the Mayer bond orders and the Hirshfeld charges, whose free atoms are spherical, spin-restricted Hartree–Fock ones.", "energies": "Single points on those structures in def2-TZVPD, with no counterpoise correction. ωB97M-V is the main method, and each molecule has the spin that is lowest in it. Open shells are unrestricted, and so is a singlet saddle, pair's complex or molecule with a partly filled d shell, where ωB97X-D3(BJ) finds that lower. Those states were tested for stability only in that functional, from which the others start. The d⁰ molecules of Cr, Ru and Os were tested too, unless a doubt says otherwise, but are taken as open shells only where all four functionals prefer that by 8 kJ/mol or more, since exact exchange favours it. Other singlet molecules are restricted and untested. r²SCAN has no exact exchange, and usually puts barriers too low. Spin–orbit coupling is left out, but for the levels of free O, OH and halogen atoms, which are from separate first-order PBE0 runs in our DFT code.", "thermal_terms": "Ideal gases at 1 bar, of rigid rotors with unscaled harmonic vibrations, each in one conformer. The entropy of modes under about 100 cm⁻¹ is damped by Grimme's formula. All the methods share these terms.", "rates": "Transition-state theory from the free reactants over each saddle, with Eckart's tunnelling. That is in series with their meeting, as hard spheres 5 Å across, and with the products' parting, by detailed balance with such a meeting (or for a single product, with its falling apart at kT/h). They're forward rates, in the limit of high pressure, with any complex in a steady state. An error of 10 kJ/mol changes one eightfold at 300 °C. The shared entropies' error can be tenfold too, and isn't in the spread."}, "known_errors": ["Against measurements on small molecules, ωB97M-V missed three of our five marks. Its reaction enthalpies are off by 7 kJ/mol on average (8%) in 27 cases with no transition metal, which passed, and by 20 (24%) in 14 with one, which missed. Its 16 rates of abstraction are off threefold on average, which passed. Its 12 other rates are off twentyfold, and their changes between like cases by 106%, which missed. The worst are its only two of transition metals: Ti(NMe2)4 with NH3 is ten million times too slow, for no known reason, and Fe(CO)4 with H2, which changes spin, 20,000 times too fast. Its 20 activation energies are off by 7 kJ/mol (42%), which missed. In that order CCSD(T), which lacks that Ti case, is off by 6%, 16%, elevenfold, eightfold and 21%. Four more cases have no calculated rate. Nearly all the rates are of silanes and germanes, and none is of Mo, W, Ru, Rh or Ir, nor of an exchange between centres, a silylation, an addition to an oxo or a transfer of O.", "In 47 random cases with a rate, most of them small, a separate search from other random starts gave one over ten times higher in 1 (2%), by 300,000 times, and over ten times lower in 2.", "DFT refines only the potential's lowest saddle for a stage, unless that fails. "], "molecules": {"IrH(PF3)3": {"spin": "singlet", "charges_e": ["Ir -0.23"], "dipole_D": 0.33, "symmetry_number": 1}, "SiH2Cl2": {"spin": "singlet", "reacting_bonds": ["Si–Cl 2.04 Å, order 1.18"], "charges_e": ["Si +0.35"], "dipole_D": 1.23, "symmetry_number": 2}, "IrH(SiH2Cl)Cl(PF3)3": {"spin": "singlet", "reacting_bonds": ["Ir–Si 2.36 Å, order 0.90", "Ir–Cl 2.43 Å, order 0.68"], "charges_e": ["Ir -0.14"], "dipole_D": 2.02, "symmetry_number": 1}}, "the_parted_bond_in_the_product": "Si–Cl 4.79 Å, order 0.11", "reaction_enthalpy_at_298_K_kJ_mol": {"ωB97M-V": -75.9, "PW6B95-D3(BJ)": -61.7, "PBE0-D3(BJ)": -74.7, "r²SCAN-D4": -71.8, "range": "14.2 kJ/mol, 20% of their mean size", "signs": "agree"}, "of_which_zero_point_kJ_mol": 7.3, "reaction_entropy_at_298_K_J_mol_K": -194.6, "ωB97M-V_reaction_free_energy_at_1_bar_kJ_mol": {"100 °C": -2.6, "200 °C": 17.8, "300 °C": 38.1, "400 °C": 58.3}, "paths": [{"whole_spin": "singlet", "tries": 128, "path": "The lowest found. A lower one may exist.", "stages": [{"saddle_between": "the reactants' complex and the product, by descents in DFT", "imaginary_mode_cm-1": "136i", "enthalpy_over_the_free_reactants_at_298_K_kJ_mol": {"ωB97M-V": 12.0, "PW6B95-D3(BJ)": 17.0, "PBE0-D3(BJ)": 6.4, "r²SCAN-D4": 11.0, "range": "10.6 kJ/mol, 91% of their mean size", "signs": "agree"}, "of_which_zero_point_kJ_mol": 5.2, "entropy_at_298_K_J_mol_K": -199.7, "parting": ["Si–Cl 2.24 Å, order 0.81"], "forming": ["Ir–Si 2.61 Å, order 0.49", "Ir–Cl 2.44 Å, order 0.41"], "charge_on_the_first_reactants_atoms_e": 0.14, "structure_Å": "Ir 0.00 0.00 0.00; F -2.26 -2.17 0.86; P -2.11 -0.74 0.28; F -3.08 0.01 1.25; F -3.07 -0.88 -0.94; F 1.81 0.04 2.64; P 1.33 -0.85 1.45; F 0.83 -2.08 2.26; F 2.71 -1.43 1.02; F 1.07 2.80 1.37; P -0.21 2.02 0.95; F -0.93 3.15 0.16; F -0.99 2.11 2.29; H 0.24 -1.45 -0.68; Cl 2.87 2.00 -2.86; Si 2.09 0.70 -1.41; H 2.54 -0.64 -1.81; H 2.83 1.29 -0.27; Cl 0.03 0.90 -2.27"}]}], "rates": {"°C": [100, 200, 300, 400], "log10_rate_constant_cm3_per_molecule_and_s": {"ωB97M-V": [-18.6, -18.2, -17.8, -17.6], "PW6B95-D3(BJ)": [-19.3, -18.7, -18.3, -18.0], "PBE0-D3(BJ)": [-17.8, -17.5, -17.3, -17.2], "r²SCAN-D4": [-18.5, -18.0, -17.7, -17.5], "range": [1.5, 1.2, 1.0, 0.8]}, "ωB97M-V_log10_chance_per_collision": [-9.0, -8.6, -8.3, -8.1], "ωB97M-V_limited_at_300_°C_by": "a saddle", "ωB97M-V_tunnelling_factor_at_the_highest_saddle": [1.0, 1.0, 1.0, 1.0]}, "doubts": ["A single product has to lose its energy in collisions, so at a reactor's low pressure the rate can be far lower, or the product may fall apart in another way.", "Some of these results are doubtful; see the notes after them."], "notes_on_the_results": {"doubts": ["The product's values are for its lowest isomer, whose new ligands are 178° apart. The path may end in a higher isomer that has them side by side, and no way between the two was sought."]}, "run_times": ["search over shapes, conformers and spins, with the learned potential OrbMol-v2, 3 runs (5 to 19 atoms): 13 to 100 s each on 4 vCPUs (AMD EPYC, Intel Xeon).", "ωB97X-D3(BJ) relaxations and vibrations, and single points in four functionals, in PySCF, 2 runs (14 to 19 atoms): 2,361 to 16,231 s each on 32 vCPUs (AMD EPYC).", "ωB97X-D3(BJ) relaxations and vibrations, and single points in four functionals, in PySCF (5 atoms): 66 s on 4 vCPUs (AMD EPYC).", "search for a reaction's path, with the learned potential OrbMol-v2, 2 runs (19 atoms): 375 to 395 s each on 16 vCPUs (AMD EPYC).", "ωB97X-D3(BJ) saddle search and vibrations, and single points in four functionals, in PySCF (19 atoms): 15,118 s on 32 vCPUs (AMD EPYC)."]}